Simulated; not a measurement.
{"subject": "Diffusion of O as an interstitial along the (103)[010] symmetric tilt boundary of MoSi2 (C11b)", "series": ["Interstitials diffusing along the (103)[010] symmetric tilt boundary of MoSi2 (C11b), in which the moving element changes", "Diffusion of O as an interstitial along grain boundaries of MoSi2 (C11b), in which the boundary changes"], "method": "Plane-wave PAW r²SCAN, at a cutoff of 540 eV, with no spin–orbit coupling, zero-point energy, tunnelling or entropy. The periodic cell has 180 sites and one defect, 10.1 Å from its images. Its size is fixed, as are the atoms at its second boundary, 12.1 Å away. The perfect crystal's cell has 81 sites, and meshes that are about as dense. The perfect crystal's lowest form was also relaxed in r²SCAN in a cell of 432 sites. That changes its lowest energy by -0.08 eV in r²SCAN, -0.08 eV in PBEsol and -0.08 eV in RPBE, and the segregation energies count from there. The perfect crystal's barriers are still the smaller cell's. A learned potential proposed the defect's forms and the hops between them, some of several atoms at once, within about 4.5 Å of the boundary. An optimiser of ours then relaxed on r²SCAN's forces the forms that might be lowest, and the forms and saddles of the lowest routes, aiming at 0.03 eV/Å, on 4 k-points and with a Gaussian smearing of 0.25 eV. Those runs had no spin. Hops in which atoms pass from site to site in a ring round the cell, or that take an antisite about half its width from the rest of the defect, were left out. Each relaxed hop was traced from end to end, in steps that move no atom by more than about 1 Å, so a short one may have no points but its ends and its top. No frequencies were calculated. Each energy is a single point on 24 k-points, with a search for lower electronic states, extrapolated from a smearing of 0.15 eV. There the program solves a few k-points and interpolates to the rest, and the search's trials take a coarser mesh. The other methods are such single points on r²SCAN's deciding structures, on 24 k-points, scaled to their own volume of MoSi2: PBEsol (510 eV, lengths × 0.9978) and RPBE (510 eV, lengths × 1.0101). Lengths, charges and moments are r²SCAN's. A route is a chain of hops that carries O on without end, at least partly along the named direction, and its migration barrier is its highest point over that defect's lowest form. Each migration barrier counts from the lowest state in its own cell, so where the boundary binds the mover it can have a higher one than the crystal and still carry more.", "known_errors": "In random cases without a gap, a second search, twice as hard and on another potential, changed the easiest direction's value by 0.03 eV on average (2% of the mean value), and by over 0.1 eV in 4 of 32, and the other direction's by 0.02 eV on average (1% of the mean value), and by over 0.1 eV in 3 of 32. In tests, mostly of metals' grain boundaries, a new search in a cell of about twice the area changed the easiest direction's value by 0.15 eV on average (8% of the mean value), and by over 0.1 eV in 7 of 12, and the other direction's by 0.13 eV on average (6% of the mean value), and by over 0.1 eV in 3 of 11. One ordered boundary or interface at 0 K isn't a real one, which is more disordered and has many routes. In MoSi2 and WSi2 a defect's energy can converge slowly with the cell's size. So a weak binding's sign may differ at a lower coverage. ", "lab_check": "Too few measurements could be compared to pass or fail our migration barriers in conducting compounds. The mean error of r²SCAN was 1.56 eV for 3 loosely measured activation energies of guests in films of TiN (205% of their size, with all of ours too high). Such measurements disagree widely, and a film may have open gaps between its grains.", "clean_boundary": {"method": "r²SCAN", "crystal": "C11b", "disorientation_deg": 78.4, "energy_J_m2": 0.788, "excess_volume_A": -0.0, "work_of_separation_J_m2": 4.03, "roomiest_hole_radius_A": 1.75, "roomiest_hole_radius_in_the_bulk_A": 1.73, "repeat_in_coincidence_cells": 1, "found_by": "A search of 3,470 trials on interatomic potentials, ranked by the learned PET-MAD, varied the grains' slide, the boundary's number of atoms and its repeat, at the crystal's composition. r²SCAN relaxed the lowest candidates, and this is the lowest of those that ended soundly, or the simplest that ties with it."}, "in_the_perfect_crystal": [{"defect": "O as an interstitial", "searched": {"PET-MAD": {"starts": 34, "forms": 5, "paths": 188}, "r²SCAN": {"forms": 4, "paths": 18, "further_tops_looked_at": 24}}, "forms": [{"form": "A", "O": {"neighbours_A": {"Si": [1.79, 1.79], "Mo": [2.04, 2.04]}, "next_atom_beyond_those_A": 2.54, "Voronoi_volume_A3": 8.7, "Bader_charge_e": -1.67}, "over_the_lowest_form_eV": {"r²SCAN": 0.0}}, {"form": "B", "O": {"neighbours_A": {"Si": [1.6, 1.74], "Mo": [1.98]}, "next_atom_beyond_those_A": 2.5, "Voronoi_volume_A3": 9.4, "Bader_charge_e": -1.72}, "over_the_lowest_form_eV": {"r²SCAN": 0.14}}], "main_hops": [{"hop": 1, "between_forms": ["B", "B"], "atoms_that_move_A": [["O", 0.9]], "O_at_the_top": {"neighbours_A": {"Si": [1.62, 1.92, 1.95], "Mo": [1.99]}, "next_atom_beyond_those_A": 2.79, "Voronoi_volume_A3": 9.2, "Bader_charge_e": -1.74}, "top_over_its_two_ends_eV": {"r²SCAN": [0.05, 0.05]}, "top_over_the_lowest_form_eV": {"r²SCAN": 0.18}}, {"hop": 2, "between_forms": ["B", "A"], "atoms_that_move_A": [["O", 1.44]], "O_at_the_top": {"neighbours_A": {"Si": [1.83, 1.83, 1.88], "Mo": [2.02]}, "next_atom_beyond_those_A": 2.55, "Voronoi_volume_A3": 9.0, "Bader_charge_e": -1.74}, "top_over_its_two_ends_eV": {"r²SCAN": [0.72, 0.86]}, "top_over_the_lowest_form_eV": {"r²SCAN": 0.86}}], "lowest_route_in_any_direction": {"hops_in_a_repeat": 3, "repeat_A": 3.2, "highest_hop": 2, "migration_barrier_eV": {"r²SCAN": 0.86, "PBEsol": 0.87, "RPBE": 0.82}}}], "at_the_boundary": [{"defect": "O as an interstitial", "searched": {"PET-MAD": {"starts": 98, "forms": 42, "paths": 625}, "r²SCAN": {"forms": 13, "paths": 12, "further_tops_looked_at": 33}}, "forms": [{"form": "A", "O": {"height_A": 0.71, "neighbours_A": {"Si": [1.67, 1.87, 1.92], "Mo": [2.06]}, "next_atom_beyond_those_A": 2.7, "Voronoi_volume_A3": 9.3, "Bader_charge_e": -1.75}, "over_the_lowest_form_eV": {"r²SCAN": 0.0}}, {"form": "B", "O": {"height_A": 0.72, "neighbours_A": {"Si": [1.67, 1.88, 1.92], "Mo": [2.05]}, "next_atom_beyond_those_A": 2.7, "Voronoi_volume_A3": 9.3, "Bader_charge_e": -1.75}, "over_the_lowest_form_eV": {"r²SCAN": 0.0}}, {"form": "C", "O": {"height_A": 1.11, "neighbours_A": {"Si": [1.71, 1.89], "Mo": [2.12, 2.12]}, "next_atom_beyond_those_A": 2.47, "Voronoi_volume_A3": 9.1, "Bader_charge_e": -1.65}, "over_the_lowest_form_eV": {"r²SCAN": 0.3}}, {"form": "D", "O": {"height_A": 0.61, "neighbours_A": {"Si": [1.71, 1.84, 1.85], "Mo": [2.04]}, "next_atom_beyond_those_A": 2.65, "Voronoi_volume_A3": 8.9, "Bader_charge_e": -1.78}, "over_the_lowest_form_eV": {"r²SCAN": 0.73}}, {"form": "E", "O": {"height_A": 1.15, "neighbours_A": {"Si": [1.72, 1.78], "Mo": [2.02, 2.06]}, "next_atom_beyond_those_A": 2.75, "Voronoi_volume_A3": 9.4, "Bader_charge_e": -1.66}, "over_the_lowest_form_eV": {"r²SCAN": 1.0}}, {"form": "F", "O": {"height_A": 1.63, "neighbours_A": {"Si": [1.65, 1.83, 2.06], "Mo": [1.99]}, "next_atom_beyond_those_A": 2.77, "Voronoi_volume_A3": 9.2, "Bader_charge_e": -1.72}, "over_the_lowest_form_eV": {"r²SCAN": 1.12}}, {"form": "G", "O": {"height_A": 1.7, "neighbours_A": {"Si": [1.79, 1.8], "Mo": [2.02, 2.08]}, "next_atom_beyond_those_A": 2.53, "Voronoi_volume_A3": 8.9, "Bader_charge_e": -1.66}, "over_the_lowest_form_eV": {"r²SCAN": 1.17}}], "main_hops": [{"hop": 1, "between_forms": ["B", "A"], "atoms_that_move_A": [["O", 1.43]], "O_at_the_top": {"height_A": 1.11, "neighbours_A": {"Si": [1.66, 1.86, 2.03], "Mo": [2.02]}, "next_atom_beyond_those_A": 2.75, "Voronoi_volume_A3": 9.4, "Bader_charge_e": -1.74}, "top_over_its_two_ends_eV": {"r²SCAN": [0.27, 0.27]}, "top_over_the_lowest_form_eV": {"r²SCAN": 0.27}}, {"hop": 2, "between_forms": ["B", "A"], "atoms_that_move_A": [["O", 1.78]], "O_at_the_top": {"height_A": 0.69, "neighbours_A": {"Si": [1.66, 1.8]}, "next_atom_beyond_those_A": 2.09, "Voronoi_volume_A3": 9.2, "Bader_charge_e": -1.72}, "top_over_its_two_ends_eV": {"r²SCAN": [0.64, 0.65]}, "top_over_the_lowest_form_eV": {"r²SCAN": 0.65}}, {"hop": 3, "between_forms": ["G", "E"], "atoms_that_move_A": [["O", 1.06]], "O_at_the_top": {"height_A": 1.51, "neighbours_A": {"Si": [1.66]}, "next_atom_beyond_those_A": 1.99, "Voronoi_volume_A3": 9.4, "Bader_charge_e": -1.55}, "top_over_its_two_ends_eV": {"r²SCAN": [0.31, 0.47]}, "top_over_the_lowest_form_eV": {"r²SCAN": 1.48}}, {"hop": 4, "between_forms": ["F", "D"], "atoms_that_move_A": [["O", 1.61]], "O_at_the_top": {"height_A": 1.33, "neighbours_A": {"Si": [1.63, 1.83, 2.06], "Mo": [2.01]}, "next_atom_beyond_those_A": 2.74, "Voronoi_volume_A3": 9.2, "Bader_charge_e": -1.74}, "top_over_its_two_ends_eV": {"r²SCAN": [0.38, 0.77]}, "top_over_the_lowest_form_eV": {"r²SCAN": 1.5}}, {"hop": 5, "between_forms": ["C", "E"], "atoms_that_move_A": [["O", 1.91]], "O_at_the_top": {"height_A": 1.35, "neighbours_A": {"Si": [1.71, 1.73]}, "next_atom_beyond_those_A": 2.02, "Voronoi_volume_A3": 9.8, "Bader_charge_e": -1.68}, "top_over_its_two_ends_eV": {"r²SCAN": [1.23, 0.53]}, "top_over_the_lowest_form_eV": {"r²SCAN": 1.53}}, {"hop": 6, "between_forms": ["F", "G"], "atoms_that_move_A": [["O", 1.24]], "O_at_the_top": {"height_A": 1.69, "neighbours_A": {"Si": [1.74, 1.98, 2.0], "Mo": [2.03]}, "next_atom_beyond_those_A": 2.4, "Voronoi_volume_A3": 9.2, "Bader_charge_e": -1.68}, "top_over_its_two_ends_eV": {"r²SCAN": [0.82, 0.77]}, "top_over_the_lowest_form_eV": {"r²SCAN": 1.94}}], "lowest_route_along_[010]": {"hops_in_a_repeat": 2, "repeat_A": {"[010]": 3.2, "[-301]": 0.0}, "highest_hop": 2, "migration_barrier_eV": {"r²SCAN": 0.65, "PBEsol": 0.57, "RPBE": 0.54}}, "lowest_route_along_[-301]": {"hops_in_a_repeat": 6, "repeat_A": {"[010]": 1.6, "[-301]": 6.19}, "highest_hop": 6, "migration_barrier_eV": {"r²SCAN": 1.94, "PBEsol": 1.77, "RPBE": 1.68}}}], "result": {"in the perfect crystal": {"migration_barrier_eV": {"r²SCAN": 0.86, "PBEsol": 0.87, "RPBE": 0.82}}, "along [010]": {"migration_barrier_eV": {"r²SCAN": 0.65, "PBEsol": 0.57, "RPBE": 0.54}}, "along [-301]": {"migration_barrier_eV": {"r²SCAN": 1.94, "PBEsol": 1.77, "RPBE": 1.68}}, "segregation_energy_eV_negative_if_bound": {"r²SCAN": -1.27, "PBEsol": -1.09, "RPBE": -1.09}, "easiest_top_over_the_lowest_state_in_the_perfect_crystal_eV": {"r²SCAN": -0.62, "PBEsol": -0.52, "RPBE": -0.55}, "easiest_direction_less_the_perfect_crystal_eV": {"r²SCAN": -0.21, "PBEsol": -0.3, "RPBE": -0.27}, "agreement": "The methods agree on the sign. In r²SCAN, PBEsol and RPBE the migration barrier is lower along the boundary. They span 0.09 eV, or 30% of the largest.", "with_the_segregation_energy_counted": {"about": "That difference plus the segregation energy is the change in the activation energy of the flux that this defect carries, while it's dilute and in equilibrium with the perfect crystal. A strongly bound one soon fills its sites, and then gains less. Another defect may carry more.", "easiest_direction_less_the_perfect_crystal_eV": {"r²SCAN": -1.47, "PBEsol": -1.39, "RPBE": -1.36}, "agreement": "The methods agree on the sign. In r²SCAN, PBEsol and RPBE that flux has a lower activation energy along the boundary. They span 0.11 eV, or 7% of the largest."}, "log10_rates": {"about": "The common logarithm of (kT/h) exp(−E/kT), per second, with that migration barrier as E. The prefactor is assumed, and entropies and correlation are left out, so it may be off by a few powers of ten. It's for a defect that is already there.", "at_100_C": {"easiest direction": {"r²SCAN": 4.1, "PBEsol": 5.2, "RPBE": 5.6, "spread": 1.5}, "perfect crystal": {"r²SCAN": 1.3, "PBEsol": 1.1, "RPBE": 1.8, "spread": 0.7}}, "at_400_C": {"easiest direction": {"r²SCAN": 8.3, "PBEsol": 8.9, "RPBE": 9.1, "spread": 0.8}, "perfect crystal": {"r²SCAN": 6.7, "PBEsol": 6.6, "RPBE": 7.0, "spread": 0.4}}}}, "structures": {"of": "O as an interstitial, at the boundary, relaxed in r²SCAN", "cell_A": [[8.0044, 6.1925, 0.0], [-8.0044, 6.1925, 0.0], [0.0, 0.0, 24.2458]], "boundary_at_z_A": 12.12, "symbols": "Si Si Mo Si Si Mo Si Si Mo Si Si Mo Si Si Mo Si Si Mo Si Mo Si Si Mo Si Si Mo Si Mo Si Si Si Si Mo Si Si Mo Si Mo Si Si Mo Si Si Mo Si Mo Si Si Si Si Mo Si Mo Si Si Mo Si Si Mo Si Mo Si Si Si Si Mo Si Si Mo Si Mo Si Si Mo Si Si Mo Si Mo Si Si Si Si Mo Si Mo Si Si Mo Si Si Mo Si Mo Si Si Si Si Mo Si Si Mo Si Mo Si Si Mo Si Si Mo Si Mo Si Si Si Si Mo Si Mo Si Si Mo Si Si Mo Si Mo Si Si Si Si Mo Si Si Mo Si Mo Si Si Mo Si Si Mo Si Mo Si Si Si Si Mo Si Mo Si Si Mo Si Si Mo Si Mo Si Si Si Si Mo Si Si Mo Si Mo Si Si Mo Si Si Mo Si Mo Si Si O", "lowest_form_A": [[-2.4, 6.36, 0.0], [-4.0, 8.53, 0.0], [-2.4, 10.54, 0.0], [0.8, 6.36, 0.0], [-0.8, 8.53, 0.0], [0.8, 10.54, 0.0], [2.4, 0.17, 0.0], [0.8, 2.33, 0.0], [2.4, 4.34, 0.0], [4.0, 6.36, 0.0], [2.4, 8.53, 0.0], [4.0, 10.54, 0.0], [7.2, 6.36, 0.0], [5.6, 8.53, 0.0], [7.2, 10.54, 0.0], [-0.77, 10.1, 2.02], [-2.37, 12.18, 2.02], [-2.35, 8.05, 2.02], [-3.97, 7.62, 4.02], [-0.77, 11.76, 4.03], [-2.37, 9.7, 4.04], [-2.37, 11.33, 6.03], [-3.96, 9.27, 6.04], [-2.37, 7.22, 6.06], [-2.37, 8.85, 8.05], [-3.96, 6.79, 8.06], [-0.76, 10.94, 8.07], [-2.34, 10.5, 10.07], [-2.38, 6.39, 10.1], [-3.97, 8.46, 10.1], [-2.37, 12.26, 12.12], [-0.8, 10.08, 12.12], [-2.39, 8.06, 12.13], [-4.03, 8.5, 14.14], [-2.44, 6.42, 14.15], [-2.45, 10.55, 14.14], [-0.83, 10.98, 16.17], [-4.03, 6.84, 16.18], [-2.44, 8.89, 16.19], [-2.44, 7.26, 18.19], [-0.83, 9.31, 18.2], [-2.43, 11.37, 18.22], [-2.43, 9.73, 20.2], [-0.83, 11.79, 20.22], [-4.04, 7.65, 20.23], [-2.46, 8.06, 22.23], [-2.43, 12.2, 22.23], [-0.83, 10.12, 22.23], [2.43, 10.1, 2.02], [0.83, 12.18, 2.02], [0.86, 8.05, 2.02], [-0.77, 7.62, 4.02], [2.43, 11.76, 4.03], [0.84, 9.7, 4.05], [0.84, 11.33, 6.04], [-0.76, 9.27, 6.05], [0.84, 7.22, 6.07], [0.84, 8.85, 8.07], [-0.77, 6.79, 8.07], [2.44, 10.93, 8.09], [0.85, 10.52, 10.1], [0.79, 6.4, 10.05], [-0.78, 8.47, 10.09], [0.81, 12.23, 12.12], [2.41, 10.09, 12.12], [0.8, 8.07, 12.13], [-0.84, 8.51, 14.15], [0.66, 6.42, 14.24], [0.75, 10.55, 14.16], [2.37, 10.98, 16.17], [-0.84, 6.84, 16.19], [0.77, 8.89, 16.2], [0.77, 7.26, 18.19], [2.37, 9.31, 18.2], [0.77, 11.36, 18.21], [0.77, 9.73, 20.2], [2.37, 11.79, 20.22], [-0.83, 7.64, 20.23], [0.75, 8.06, 22.23], [0.77, 12.2, 22.23], [2.37, 10.12, 22.23], [4.03, 3.91, 2.02], [2.43, 5.99, 2.02], [2.46, 1.85, 2.01], [0.83, 1.42, 4.02], [4.03, 5.57, 4.03], [2.43, 3.51, 4.04], [2.43, 5.14, 6.03], [0.82, 3.08, 6.02], [2.43, 1.02, 6.06], [2.43, 2.63, 8.01], [0.83, 0.58, 8.06], [4.03, 4.74, 8.07], [2.38, 4.19, 9.92], [2.43, 0.2, 10.09], [0.83, 2.26, 10.06], [2.37, 6.31, 12.59], [4.04, 3.92, 12.11], [2.42, 1.88, 12.12], [0.78, 2.31, 14.15], [2.38, 0.23, 14.15], [2.33, 4.38, 14.2], [3.97, 4.78, 16.18], [0.77, 0.64, 16.18], [2.37, 2.69, 16.2], [2.37, 1.06, 18.18], [3.97, 3.12, 18.2], [2.37, 5.18, 18.22], [2.37, 3.54, 20.2], [3.97, 5.6, 20.22], [0.77, 1.45, 20.23], [2.35, 1.87, 22.23], [2.37, 6.01, 22.23], [3.98, 3.93, 22.23], [5.63, 10.1, 2.02], [4.03, 12.18, 2.02], [4.06, 8.05, 2.02], [2.43, 7.62, 4.03], [5.63, 11.76, 4.03], [4.03, 9.7, 4.05], [4.04, 11.33, 6.04], [2.43, 9.27, 6.06], [4.04, 7.22, 6.07], [4.04, 8.85, 8.07], [2.45, 6.79, 8.1], [5.63, 10.94, 8.08], [4.05, 10.53, 10.09], [4.1, 6.41, 10.11], [2.46, 8.44, 10.12], [4.01, 12.23, 12.12], [5.62, 10.1, 12.13], [4.06, 8.15, 12.16], [2.38, 8.54, 14.19], [4.07, 6.43, 14.22], [3.95, 10.56, 14.17], [5.57, 10.98, 16.17], [2.37, 6.84, 16.19], [3.98, 8.9, 16.2], [3.97, 7.26, 18.19], [5.58, 9.31, 18.2], [3.97, 11.37, 18.21], [3.97, 9.73, 20.2], [5.57, 11.79, 20.22], [2.37, 7.65, 20.23], [3.95, 8.06, 22.23], [3.97, 12.2, 22.23], [5.58, 10.12, 22.23], [8.83, 10.1, 2.02], [7.23, 12.18, 2.02], [7.26, 8.05, 2.01], [5.63, 7.62, 4.02], [8.84, 11.76, 4.03], [7.23, 9.7, 4.04], [7.23, 11.33, 6.03], [5.63, 9.28, 6.05], [7.24, 7.22, 6.06], [7.23, 8.85, 8.05], [5.64, 6.8, 8.07], [8.83, 10.9, 8.05], [7.24, 10.53, 10.11], [7.24, 6.38, 10.09], [5.65, 8.49, 10.1], [7.21, 12.22, 12.13], [8.79, 10.05, 12.13], [7.22, 8.06, 12.12], [5.6, 8.51, 14.16], [7.2, 6.42, 14.15], [7.15, 10.55, 14.17], [8.77, 10.96, 16.19], [5.58, 6.83, 16.18], [7.18, 8.89, 16.2], [7.18, 7.26, 18.19], [8.77, 9.31, 18.2], [7.17, 11.37, 18.22], [7.17, 9.73, 20.2], [8.77, 11.79, 20.22], [5.57, 7.64, 20.23], [7.15, 8.06, 22.23], [7.17, 12.2, 22.23], [8.78, 10.12, 22.23], [3.12, 5.39, 11.41]], "top_of_the_easiest_route_A": [[-2.4, 6.36, 0.0], [-4.0, 8.53, 0.0], [-2.4, 10.54, 0.0], [0.8, 6.36, 0.0], [-0.8, 8.53, 0.0], [0.8, 10.54, 0.0], [2.4, 0.17, 0.0], [0.8, 2.33, 0.0], [2.4, 4.34, 0.0], [4.0, 6.36, 0.0], [2.4, 8.53, 0.0], [4.0, 10.54, 0.0], [7.2, 6.36, 0.0], [5.6, 8.53, 0.0], [7.2, 10.54, 0.0], [-0.8, 10.11, 2.02], [-2.4, 12.19, 2.01], [-2.4, 8.06, 2.01], [-4.0, 7.63, 4.01], [-0.8, 11.78, 4.03], [-2.4, 9.72, 4.04], [-2.4, 11.35, 6.03], [-3.99, 9.29, 6.02], [-2.41, 7.24, 6.05], [-2.4, 8.87, 8.04], [-4.0, 6.8, 8.06], [-0.8, 10.96, 8.07], [-2.38, 10.54, 10.07], [-2.42, 6.4, 10.09], [-3.98, 8.46, 10.08], [-2.41, 12.21, 12.11], [-0.8, 10.07, 12.12], [-2.42, 8.07, 12.13], [-4.0, 8.48, 14.15], [-2.42, 6.4, 14.17], [-2.41, 10.54, 14.15], [-0.8, 10.95, 16.16], [-4.0, 6.81, 16.18], [-2.4, 8.87, 16.19], [-2.4, 7.24, 18.18], [-0.8, 9.29, 18.2], [-2.4, 11.35, 18.22], [-2.4, 9.72, 20.21], [-0.8, 11.77, 20.22], [-4.0, 7.63, 20.23], [-2.41, 8.06, 22.23], [-2.4, 12.19, 22.23], [-0.8, 10.11, 22.23], [2.4, 10.11, 2.02], [0.8, 12.19, 2.01], [0.81, 8.06, 2.02], [-0.8, 7.63, 4.02], [2.4, 11.77, 4.03], [0.8, 9.72, 4.04], [0.8, 11.35, 6.04], [-0.8, 9.3, 6.04], [0.8, 7.24, 6.06], [0.8, 8.88, 8.05], [-0.82, 6.82, 8.04], [2.4, 10.96, 8.08], [0.8, 10.54, 10.09], [0.68, 6.56, 9.99], [-0.85, 8.52, 10.09], [0.8, 12.22, 12.12], [2.39, 10.06, 12.12], [0.78, 8.06, 12.11], [-0.81, 8.48, 14.15], [0.79, 6.38, 14.16], [0.8, 10.53, 14.15], [2.4, 10.95, 16.16], [-0.8, 6.81, 16.17], [0.8, 8.87, 16.19], [0.8, 7.24, 18.18], [2.4, 9.29, 18.2], [0.8, 11.34, 18.22], [0.8, 9.72, 20.2], [2.4, 11.77, 20.22], [-0.8, 7.63, 20.23], [0.8, 8.06, 22.23], [0.8, 12.19, 22.23], [2.4, 10.11, 22.23], [4.0, 3.92, 2.02], [2.4, 6.0, 2.01], [2.41, 1.86, 2.01], [0.8, 1.44, 4.02], [4.0, 5.58, 4.03], [2.4, 3.52, 4.04], [2.4, 5.15, 6.04], [0.81, 3.1, 6.04], [2.4, 1.04, 6.06], [2.44, 2.67, 8.04], [0.8, 0.63, 8.07], [4.02, 4.76, 8.05], [2.54, 4.25, 10.01], [2.4, 0.21, 10.09], [0.8, 2.3, 10.09], [2.41, 6.04, 12.24], [3.98, 3.9, 12.12], [2.4, 1.84, 12.13], [0.81, 2.21, 14.25], [2.41, 0.19, 14.15], [2.42, 4.33, 14.24], [4.02, 4.76, 16.19], [0.8, 0.61, 16.18], [2.42, 2.67, 16.22], [2.4, 1.04, 18.19], [4.01, 3.1, 18.21], [2.4, 5.16, 18.22], [2.4, 3.52, 20.21], [4.0, 5.58, 20.22], [0.8, 1.44, 20.23], [2.4, 1.86, 22.23], [2.4, 6.0, 22.23], [4.0, 3.92, 22.23], [5.61, 10.11, 2.02], [4.0, 12.19, 2.01], [4.01, 8.06, 2.02], [2.4, 7.63, 4.02], [5.6, 11.77, 4.03], [4.0, 9.72, 4.04], [4.0, 11.34, 6.03], [2.4, 9.29, 6.05], [4.0, 7.24, 6.06], [3.99, 8.87, 8.06], [2.39, 6.81, 8.09], [5.59, 10.94, 8.07], [3.98, 10.54, 10.1], [3.99, 6.38, 10.12], [2.41, 8.48, 10.1], [4.01, 12.21, 12.12], [5.61, 10.08, 12.1], [4.01, 8.06, 12.13], [2.4, 8.48, 14.15], [4.03, 6.4, 14.19], [4.01, 10.53, 14.15], [5.59, 10.96, 16.18], [2.4, 6.81, 16.18], [4.0, 8.87, 16.19], [4.0, 7.24, 18.18], [5.6, 9.29, 18.2], [4.0, 11.35, 18.22], [4.0, 9.72, 20.2], [5.6, 11.77, 20.22], [2.4, 7.63, 20.23], [4.0, 8.06, 22.23], [4.0, 12.19, 22.23], [5.6, 10.11, 22.23], [8.81, 10.11, 2.02], [7.21, 12.19, 2.01], [7.21, 8.06, 2.01], [5.6, 7.63, 4.02], [8.81, 11.77, 4.03], [7.21, 9.72, 4.05], [7.2, 11.34, 6.03], [5.6, 9.29, 6.04], [7.2, 7.24, 6.07], [7.2, 8.88, 8.05], [5.6, 6.81, 8.07], [8.8, 10.93, 8.11], [7.11, 10.54, 10.02], [7.2, 6.4, 10.09], [5.58, 8.48, 10.09], [7.13, 12.28, 12.16], [8.79, 9.9, 12.44], [7.21, 8.06, 12.12], [5.61, 8.48, 14.15], [7.2, 6.38, 14.14], [7.2, 10.53, 14.2], [8.8, 10.95, 16.19], [5.61, 6.81, 16.18], [7.19, 8.87, 16.21], [7.2, 7.24, 18.19], [8.8, 9.29, 18.21], [7.2, 11.35, 18.22], [7.2, 9.72, 20.21], [8.8, 11.78, 20.22], [5.6, 7.63, 20.23], [7.2, 8.06, 22.23], [7.2, 12.19, 22.23], [8.8, 10.11, 22.23], [1.2, 4.97, 11.43]]}, "run_times": ["search for forms and paths on the learned potential PET-MAD, 2 runs (82 to 181 atoms): 64 to 9,669 s each on 16 vCPUs (AMD EPYC, Intel Xeon).", "r²SCAN relaxations of forms, paths and saddles in the DFT code, 73 runs (82 to 181 atoms): 63 to 4,334 s each on 8 vCPUs (AMD EPYC, AMD EPYC 9755, Intel Xeon, Intel Xeon 6975P-C).", "search for forms and paths on the learned potential PET-MAD, 41 runs (82 to 181 atoms): 1 to 2,577 s each on 8 vCPUs (AMD EPYC, AMD EPYC 9755, Intel Xeon).", "r²SCAN single point, with a search for lower electronic states, in the DFT code, 15 runs (181 to 433 atoms): 36 to 83 s each on one H100.", "PBEsol stresses of the perfect crystal, for its lattice, in the DFT code (3 atoms): 20 s on 16 vCPUs (AMD EPYC).", "PBEsol single point, with a search for lower electronic states, in the DFT code, 6 runs (181 to 433 atoms): 23 to 42 s each on one H100.", "RPBE stresses of the perfect crystal, for its lattice, in the DFT code (3 atoms): 19 s on 16 vCPUs (AMD EPYC).", "RPBE single point, with a search for lower electronic states, in the DFT code, 6 runs (181 to 433 atoms): 25 to 42 s each on one H100.", "r²SCAN single point, with a search for lower electronic states, in the DFT code (180 atoms): 653 s on 16 vCPUs (AMD EPYC).", "PBEsol single point, with a search for lower electronic states, in the DFT code (180 atoms): 575 s on 16 vCPUs (AMD EPYC 9755).", "RPBE single point, with a search for lower electronic states, in the DFT code (180 atoms): 434 s on 16 vCPUs (Intel Xeon 6975P-C).", "r²SCAN relaxations of forms, paths and saddles in the DFT code, 3 runs (82 atoms): 1,279 to 2,006 s each on 32 vCPUs (AMD EPYC 9755).", "r²SCAN single point, with a search for lower electronic states, in the DFT code, 6 runs (81 to 82 atoms): 327 to 573 s each on 8 vCPUs (AMD EPYC, Intel Xeon).", "PBEsol single point, with a search for lower electronic states, in the DFT code, 4 runs (81 to 82 atoms): 200 to 253 s each on 8 vCPUs (AMD EPYC, Intel Xeon).", "RPBE single point, with a search for lower electronic states, in the DFT code, 4 runs (81 to 82 atoms): 152 to 261 s each on 8 vCPUs (AMD EPYC, Intel Xeon).", "r²SCAN relaxation (82 atoms): 105 s on 8 vCPUs (AMD EPYC).", "rev-vdW-DF2 stresses of the perfect crystal, for its lattice, in the DFT code (3 atoms): 36 s on 16 vCPUs (Intel Xeon).", "rev-vdW-DF2 single point, with a search for lower electronic states, in the DFT code, 2 runs (81 to 82 atoms): 183 to 313 s each on 8 vCPUs (AMD EPYC, Intel Xeon).", "r²SCAN relaxation (433 atoms): 20 s on one H100.", "rev-vdW-DF2 single point, with a search for lower electronic states, in the DFT code, 2 runs (432 to 433 atoms): 29 to 45 s each on one H100."]}